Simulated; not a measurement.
{"material": "Pm-3m CsBr(110) on F-43m InP(110)", "family": "junctions of semiconductors and insulators", "design": {"substrate": "InP", "film": "CsBr", "fit": 1}, "method": "One abrupt interface between two stoichiometric slabs in vacuum, at 0 K, with the film strained to the substrate. Indices are on the axes of each space group's standard setting. Each crystal was relaxed beforehand in r²SCAN+rVV10 in VASP. The learned potential PET-MAD ranked its faces and endings, and with D3 chose the arrangement, and but for magnetic metals and some other magnets set the film's thinning and inner displacements and each slab's far face, which DFT holds as they are. r²SCAN+rVV10 in our DFT code (PAW, 480 eV, dipole correction) relaxed up to 6 Å on each side of the interface, and the same atoms of each slab alone, for up to three pairs of endings. The values are those of the pair with the highest work of separation less the cost of its two cuts, which is the potential's less what the bare slabs gain in DFT. Band edges are those of the unstrained bulk crystals in HSE06, plus any spin–orbit shift from r²SCAN in VASP, lined up by the atoms' potentials in each slab's middle, and followed to the interface along any field there.", "check_against_measurements": {"summary": "The valence offsets were compared with published measurements on 103 pairs, whatever face was measured, and the conduction offsets on 40, many of them derived from measured gaps. They were 0.91 and 0.93 eV off (root mean square). Half of the valence offsets were within 0.38 eV, but 19 missed by over 1 eV, and the worst by 3.9 eV. Sorted afterwards, those with a face that is said to be made neutral by a partly filled plane, or with a warning of a field, did no better than predicting no change, and those with a gap of over 6 eV were about 1.2 eV off. The work and the dipole are unchecked. About a fifth of the library was added after this comparison: most of its magnets, ordered alloys and semimetals, every crystal of over 24 atoms, and those with Pr, Nd or a noble gas.", "properties": {"valence offset": {"bar": "missed, with a mean error in a change of 0.92 eV, against a bar of 0.35 and 1.76 for predicting no change", "least_change_taken_as_resolved": "0.95 eV"}, "conduction offset": {"bar": "missed, with a mean error in a change of 0.70 eV, against a bar of 0.35 and 1.42 for predicting no change", "least_change_taken_as_resolved": "0.95 eV"}}}, "known_limit": "Our DFT code often warns that a k-mesh, which is shifted off Γ, lacks the crystal's symmetry. For 107 bulk crystals with that warning, the HSE06 gaps were within 0.1 eV of VASP's. Its effect on the slabs is untested.", "warnings": ["Nothing tests how far the two crystals would react in time, or whether this interface could be grown. Other faces, endings or oxygen contents can give very different values."], "substrate": {"formula": "InP", "space_group": "F-43m", "lattice_lengths_A": [5.886, 5.886, 5.886], "face": "(110)", "cells_in_the_ending": 1, "outer_planes_before_relaxing": "InP, InP at 2.1 Å", "on_the_relaxed_bare_face": "each element's outermost atom lies at a depth of 0.0 Å for P and 0.7 Å for In", "hse06_gap_eV": 1.38, "r2scan_rvv10_gap_without_spin_orbit_coupling_eV": 1.06, "spin_orbit_coupling_included": true, "bare_ionisation_energy_eV": 5.62, "bare_electron_affinity_eV": 4.24}, "film": {"formula": "CsBr", "space_group": "Pm-3m", "lattice_lengths_A": [4.271, 4.271, 4.271], "face": "(110)", "cells_in_the_ending": 1, "outer_planes_before_relaxing": "CsBr, CsBr at 3.0 Å", "on_the_relaxed_bare_face": "each element's outermost atom lies at a depth of 0.0 Å for Br and 0.0 Å for Cs", "note": "The lattice lengths are the unstrained crystal's, and the bare levels the strained film's.", "hse06_gap_eV": 5.57, "r2scan_rvv10_gap_without_spin_orbit_coupling_eV": 5.26, "spin_orbit_coupling_included": true, "bare_ionisation_energy_eV": 6.1, "bare_electron_affinity_eV": 0.53}, "fit": "1 cell of CsBr(110) on 1 of InP(110), with [001] along [1-10], in 24.5 Å² and 34 atoms; the film is strained by −2.5% and −2.5% in the plane and +1.6% along its normal", "values": {"valence_offset_eV": -2.15, "conduction_offset_eV": 2.03, "work_of_separation_J_per_m2": 0.38, "shortest_distance_across_A": 3.25, "interface_dipole_eV": -1.67, "alignment": "straddling (type I), with the lower conduction edge in InP and the higher valence edge in InP"}, "standard_errors": {}, "definitions": {"valence_offset_eV": "The film's valence edge less the substrate's.", "conduction_offset_eV": "The film's conduction edge less the substrate's.", "work_of_separation_J_per_m2": "The energy to part the interface into two relaxed slabs, with the film still strained.", "shortest_distance_across_A": "The shortest distance between an atom of the substrate and one of the film.", "interface_dipole_eV": "How far joining raises the film's levels against the substrate's, from where a common vacuum level puts them."}, "search": ["the learned potential PET-MAD, with D3's dispersion, relaxed 32 placings, and has a work of separation of 0.37 J/m² for this one", "InP ends, before relaxing and in one cell of its face, in InP, InP at 2.1 Å", "CsBr ends, before relaxing and in one cell of its face, in CsBr, CsBr at 3.0 Å"], "other_endings": [], "bonding": "shortest distance across 3.25 Å (Br–In, the film's atom first); contacts within 1.17 times their covalent radii and 0.7 Å of both atoms' shortest: Cs–P 4.1 per nm² at 3.33 Å", "structure": {"cell_A": [[4.162, 0.0, 0.0], [0.0, 5.886, 0.0], [0.0, 0.0, 53.76]], "symbols": "In P In P In P In P In P In P In P In P In P In P In P Cs Br Cs Br Cs Br Cs Br Cs Br Cs Br", "substrate_atoms": 22, "positions_from_the_learned_potential_A": [[4.16, 5.47, 7.79], [2.08, 4.23, 7.13], [2.08, 2.93, 9.35], [0.0, 1.47, 9.45], [0.0, 5.87, 11.54], [2.08, 4.38, 11.48], [2.08, 2.94, 13.59], [0.0, 1.47, 13.59], [0.0, 0.0, 15.67], [2.08, 4.41, 15.67], [2.08, 2.94, 17.75], [0.0, 1.47, 17.75], [0.0, 0.0, 19.83], [2.08, 4.41, 19.83], [2.08, 2.94, 21.91], [0.0, 1.47, 21.91], [4.16, 0.0, 24.0], [2.08, 4.41, 23.98], [2.08, 2.95, 26.07], [4.16, 1.49, 26.09], [4.16, 5.62, 27.91], [2.08, 4.28, 28.22], [2.12, 0.42, 46.61], [0.03, 3.36, 46.63], [2.12, 3.37, 43.55], [0.03, 0.42, 43.57], [2.12, 0.42, 40.47], [0.03, 3.36, 40.47], [2.12, 3.36, 37.4], [0.03, 0.42, 37.4], [2.11, 0.42, 34.3], [0.02, 3.37, 34.38], [2.11, 3.31, 31.42], [0.01, 0.43, 30.97]], "relaxed_positions_A": [[4.16, 5.47, 7.79], [2.08, 4.23, 7.13], [2.08, 2.93, 9.35], [0.0, 1.47, 9.45], [0.0, 5.87, 11.54], [2.08, 4.38, 11.48], [2.08, 2.94, 13.59], [0.0, 1.47, 13.59], [0.0, 0.0, 15.67], [2.08, 4.41, 15.67], [2.08, 2.94, 17.75], [0.0, 1.47, 17.75], [0.0, 0.0, 19.83], [2.08, 4.41, 19.83], [2.08, 2.94, 21.91], [0.0, 1.47, 21.91], [4.16, 0.0, 23.99], [2.08, 4.42, 23.99], [2.08, 2.96, 26.08], [4.16, 1.49, 26.08], [4.16, 5.61, 27.89], [2.08, 4.27, 28.25], [2.11, 0.41, 46.6], [0.03, 3.35, 46.63], [2.12, 3.36, 43.54], [0.03, 0.41, 43.56], [2.11, 0.41, 40.47], [0.03, 3.35, 40.47], [2.11, 3.35, 37.4], [0.03, 0.41, 37.4], [2.11, 0.4, 34.27], [0.02, 3.35, 34.41], [2.1, 3.29, 31.43], [0.02, 0.41, 31.06]], "largest_force_eV_per_A": 0.056}, "run_times": ["structure search with the learned potential PET-MAD and D3 (34 atoms): 84 s on 16 vCPUs (AMD EPYC).", "r²SCAN+rVV10 potentials and edges of a bulk crystal in our DFT code, 2 runs (2 atoms): 4 to 13 s each on 16 vCPUs (Intel Xeon).", "HSE06 band edges of a bulk crystal in our DFT code, 2 runs (2 atoms): 6 to 19 s each on 16 vCPUs (AMD EPYC, Intel Xeon).", "r²SCAN+rVV10 relaxation of a slab in our DFT code, 3 runs (12 to 34 atoms): 15 to 89 s each on 16 vCPUs (AMD EPYC, Intel Xeon).", "r²SCAN+rVV10 single point of a slab in our DFT code, 3 runs (12 to 34 atoms): 14 to 36 s each on 16 vCPUs (AMD EPYC, Intel Xeon)."]}